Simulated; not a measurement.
{"material": "F-43m GaP(110) on I-42d ZnSiAs₂(110)", "family": "junctions of semiconductors and insulators", "design": {"substrate": "ZnSiAs2", "film": "GaP", "fit": 1}, "method": "One abrupt interface between two stoichiometric slabs in vacuum, at 0 K, with the film strained to the substrate. Indices are on the axes of each space group's standard setting. Each crystal was relaxed beforehand in r²SCAN+rVV10 in VASP. The learned potential PET-MAD ranked its faces and endings, and with D3 chose the arrangement, and but for magnetic metals and some other magnets set the film's thinning and inner displacements and each slab's far face, which DFT holds as they are. r²SCAN+rVV10 in our DFT code (PAW, 480 eV, dipole correction) relaxed up to 6 Å on each side of the interface, and the same atoms of each slab alone, for up to three pairs of endings. The values are those of the pair with the highest work of separation less the cost of its two cuts, which is the potential's less what the bare slabs gain in DFT. Band edges are those of the unstrained bulk crystals in HSE06, plus any spin–orbit shift from r²SCAN in VASP, lined up by the atoms' potentials in each slab's middle, and followed to the interface along any field there.", "check_against_measurements": {"summary": "The valence offsets were compared with published measurements on 103 pairs, whatever face was measured, and the conduction offsets on 40, many of them derived from measured gaps. They were 0.91 and 0.93 eV off (root mean square). Half of the valence offsets were within 0.38 eV, but 19 missed by over 1 eV, and the worst by 3.9 eV. Sorted afterwards, those with a face that is said to be made neutral by a partly filled plane, or with a warning of a field, did no better than predicting no change, and those with a gap of over 6 eV were about 1.2 eV off. The work and the dipole are unchecked. About a fifth of the library was added after this comparison: most of its magnets, ordered alloys and semimetals, every crystal of over 24 atoms, and those with Pr, Nd or a noble gas.", "properties": {"valence offset": {"bar": "missed, with a mean error in a change of 0.92 eV, against a bar of 0.35 and 1.76 for predicting no change", "least_change_taken_as_resolved": "0.95 eV"}, "conduction offset": {"bar": "missed, with a mean error in a change of 0.70 eV, against a bar of 0.35 and 1.42 for predicting no change", "least_change_taken_as_resolved": "0.95 eV"}}}, "known_limit": "Our DFT code often warns that a k-mesh, which is shifted off Γ, lacks the crystal's symmetry. For 107 bulk crystals with that warning, the HSE06 gaps were within 0.1 eV of VASP's. Its effect on the slabs is untested.", "warnings": ["Nothing tests how far the two crystals would react in time, or whether this interface could be grown. Other faces, endings or oxygen contents can give very different values."], "substrate": {"formula": "ZnSiAs2", "space_group": "I-42d", "lattice_lengths_A": [5.592, 5.592, 10.902], "face": "(110)", "cells_in_the_ending": 1, "outer_planes_before_relaxing": "ZnSiAs₂, ZnSiAs₂ at 2.0 Å", "on_the_relaxed_bare_face": "each element's outermost atom lies at a depth of 0.0 Å for As, 0.8 Å for Zn and 0.9 Å for Si", "hse06_gap_eV": 1.69, "r2scan_rvv10_gap_without_spin_orbit_coupling_eV": 1.37, "spin_orbit_coupling_included": true, "bare_ionisation_energy_eV": 5.37, "bare_electron_affinity_eV": 3.68}, "film": {"formula": "GaP", "space_group": "F-43m", "lattice_lengths_A": [5.434, 5.434, 5.434], "face": "(110)", "cells_in_the_ending": 1, "outer_planes_before_relaxing": "GaP, GaP at 1.9 Å", "on_the_relaxed_bare_face": "each element's outermost atom lies at a depth of 0.0 Å for P and 0.6 Å for Ga", "note": "The lattice lengths are the unstrained crystal's, and the bare levels the strained film's.", "hse06_gap_eV": 2.21, "r2scan_rvv10_gap_without_spin_orbit_coupling_eV": 1.79, "spin_orbit_coupling_included": true, "bare_ionisation_energy_eV": 5.78, "bare_electron_affinity_eV": 3.57}, "fit": "2 cells of GaP(110) on 1 of ZnSiAs₂(110), with [1-1-2] along [1-11], in 43.1 Å² and 88 atoms; the film is strained by +2.9% and +0.3% in the plane and −0.5% along its normal", "values": {"valence_offset_eV": -0.39, "conduction_offset_eV": 0.13, "work_of_separation_J_per_m2": 1.93, "shortest_distance_across_A": 2.28, "interface_dipole_eV": 0.03, "alignment": "between types I and II, as the two conduction edges are nearly level"}, "standard_errors": {}, "definitions": {"valence_offset_eV": "The film's valence edge less the substrate's.", "conduction_offset_eV": "The film's conduction edge less the substrate's.", "work_of_separation_J_per_m2": "The energy to part the interface into two relaxed slabs, with the film still strained.", "shortest_distance_across_A": "The shortest distance between an atom of the substrate and one of the film.", "interface_dipole_eV": "How far joining raises the film's levels against the substrate's, from where a common vacuum level puts them."}, "search": ["the learned potential PET-MAD, with D3's dispersion, relaxed 32 placings, and has a work of separation of 1.94 J/m² for this one", "ZnSiAs₂ ends, before relaxing and in one cell of its face, in ZnSiAs₂, ZnSiAs₂ at 2.0 Å", "GaP ends, before relaxing and in one cell of its face, in GaP, GaP at 1.9 Å"], "other_endings": [], "bonding": "shortest distance across 2.28 Å (P–Si, the film's atom first); contacts within 1.17 times their covalent radii and 0.7 Å of both atoms' shortest: P–Si 2.3 per nm² at 2.28 Å, P–Zn 2.3 per nm² at 2.32 Å, Ga–As 4.6 per nm² at 2.42–2.48 Å", "structure": {"cell_A": [[6.734, 0.0, 0.0], [-2.091, 6.401, 0.0], [0.0, 0.0, 56.0]], "symbols": "As Zn Si As As Zn Si As As Zn Si As As Zn Si As As Zn Si As As Zn Si As As Zn Si As As Zn Si As As Zn Si As As Zn Si As As Zn Si As As Zn Si As Ga P Ga P Ga P Ga P Ga P Ga P Ga P Ga P Ga P Ga P Ga P Ga P Ga P Ga P Ga P Ga P Ga P Ga P Ga P Ga P", "substrate_atoms": 48, "positions_from_the_learned_potential_A": [[1.37, 3.94, 7.3], [-0.71, 3.01, 8.1], [1.56, 6.02, 8.12], [5.73, 0.6, 7.6], [2.27, 0.79, 9.59], [2.26, 3.27, 9.54], [-2.06, 6.39, 9.63], [4.59, 4.02, 9.74], [5.69, 0.82, 11.59], [3.38, 0.01, 11.65], [5.69, 3.18, 11.65], [1.19, 3.96, 11.67], [4.56, 3.96, 13.56], [6.73, 0.0, 13.61], [2.32, 3.2, 13.61], [2.29, 0.84, 13.66], [1.25, 4.04, 15.54], [5.69, 3.2, 15.59], [3.37, 0.0, 15.59], [5.6, 0.76, 15.64], [2.23, 0.76, 17.52], [2.32, 3.2, 17.57], [6.73, 0.0, 17.57], [4.61, 4.04, 17.62], [5.66, 0.84, 19.49], [3.37, 0.0, 19.54], [5.69, 3.2, 19.54], [1.19, 3.96, 19.59], [4.56, 3.96, 21.47], [6.73, 0.0, 21.52], [2.32, 3.2, 21.52], [2.29, 0.84, 21.57], [1.25, 4.04, 23.45], [5.69, 3.2, 23.5], [3.37, 0.0, 23.5], [5.6, 0.76, 23.55], [2.23, 0.77, 25.41], [2.32, 3.2, 25.48], [-2.09, 6.4, 25.47], [4.61, 4.04, 25.52], [5.65, 0.82, 27.39], [3.36, 0.02, 27.41], [-1.03, 3.19, 27.44], [1.2, 3.98, 27.51], [4.55, 3.99, 29.37], [0.01, 0.06, 29.42], [2.3, 3.13, 29.44], [2.29, 0.81, 29.4], [2.68, 2.92, 48.12], [4.75, 3.87, 48.7], [-0.99, 3.15, 46.67], [1.26, 3.96, 46.6], [2.39, 3.14, 44.68], [4.64, 3.95, 44.71], [-0.99, 3.15, 42.79], [1.26, 3.96, 42.79], [2.38, 3.15, 40.87], [4.62, 3.96, 40.87], [-0.99, 3.15, 38.96], [1.26, 3.96, 38.96], [2.38, 3.15, 37.05], [4.62, 3.96, 37.05], [-0.99, 3.15, 35.15], [1.26, 3.96, 35.13], [2.4, 3.14, 33.23], [4.63, 3.97, 33.23], [-1.0, 3.09, 31.35], [1.26, 3.98, 31.29], [-1.73, 6.12, 48.12], [2.43, 0.67, 48.7], [1.33, 6.35, 46.67], [5.67, 0.76, 46.6], [-2.02, 6.34, 44.68], [2.32, 0.75, 44.71], [1.33, 6.35, 42.79], [5.67, 0.76, 42.79], [-2.03, 6.35, 40.87], [2.3, 0.76, 40.87], [1.33, 6.35, 38.96], [5.67, 0.76, 38.96], [-2.03, 6.35, 37.05], [2.3, 0.76, 37.05], [1.34, 6.35, 35.16], [5.67, 0.77, 35.15], [-2.04, 6.36, 33.25], [2.29, 0.76, 33.26], [3.45, 0.02, 31.37], [5.68, 0.75, 31.35]], "relaxed_positions_A": [[1.37, 3.94, 7.3], [-0.71, 3.01, 8.1], [1.56, 6.02, 8.12], [5.73, 0.6, 7.6], [2.27, 0.79, 9.59], [2.26, 3.27, 9.54], [-2.06, 6.39, 9.63], [4.59, 4.02, 9.74], [5.69, 0.82, 11.59], [3.38, 0.01, 11.65], [5.69, 3.18, 11.65], [1.19, 3.96, 11.67], [4.56, 3.96, 13.56], [6.73, 0.0, 13.61], [2.32, 3.2, 13.61], [2.29, 0.84, 13.66], [1.25, 4.04, 15.54], [5.69, 3.2, 15.59], [3.37, 0.0, 15.59], [5.6, 0.76, 15.64], [2.23, 0.76, 17.52], [2.32, 3.2, 17.57], [6.73, 0.0, 17.57], [4.61, 4.04, 17.62], [5.66, 0.84, 19.49], [3.37, 0.0, 19.54], [5.69, 3.2, 19.54], [1.19, 3.96, 19.59], [4.56, 3.96, 21.47], [6.73, 0.0, 21.52], [2.32, 3.2, 21.52], [2.29, 0.84, 21.57], [1.25, 4.04, 23.45], [5.69, 3.2, 23.5], [3.37, 0.0, 23.5], [5.6, 0.76, 23.55], [2.23, 0.77, 25.4], [2.32, 3.21, 25.48], [-2.09, 6.4, 25.47], [4.61, 4.04, 25.53], [5.65, 0.83, 27.38], [3.36, 0.02, 27.41], [-1.03, 3.19, 27.45], [1.19, 3.98, 27.52], [4.55, 3.98, 29.37], [0.0, 0.06, 29.42], [2.3, 3.13, 29.44], [2.29, 0.81, 29.42], [2.69, 2.92, 48.15], [4.75, 3.87, 48.73], [-0.98, 3.15, 46.7], [1.26, 3.96, 46.63], [2.4, 3.14, 44.7], [4.65, 3.95, 44.74], [-0.98, 3.15, 42.81], [1.26, 3.96, 42.81], [2.38, 3.15, 40.9], [4.63, 3.96, 40.9], [-0.98, 3.15, 38.99], [1.26, 3.96, 38.99], [2.38, 3.15, 37.08], [4.63, 3.96, 37.08], [-0.98, 3.15, 35.16], [1.27, 3.96, 35.15], [2.4, 3.13, 33.24], [4.64, 3.97, 33.25], [-0.99, 3.09, 31.35], [1.27, 3.98, 31.3], [-1.72, 6.12, 48.15], [2.43, 0.67, 48.73], [1.34, 6.35, 46.7], [5.67, 0.76, 46.63], [-2.02, 6.34, 44.7], [2.33, 0.75, 44.74], [1.34, 6.35, 42.81], [5.68, 0.76, 42.81], [-2.03, 6.35, 40.9], [2.31, 0.76, 40.9], [1.34, 6.35, 38.99], [5.68, 0.76, 38.99], [-2.03, 6.35, 37.08], [2.31, 0.76, 37.08], [1.34, 6.35, 35.18], [5.67, 0.76, 35.18], [-2.04, 6.36, 33.26], [2.3, 0.75, 33.28], [3.46, 0.0, 31.37], [5.68, 0.74, 31.37]], "largest_force_eV_per_A": 0.015}, "run_times": ["structure search with the learned potential PET-MAD and D3 (88 atoms): 194 s on 16 vCPUs (AMD EPYC).", "r²SCAN+rVV10 potentials and edges of a bulk crystal in our DFT code, 2 runs (2 to 8 atoms): 3 to 8 s each on 16 vCPUs (AMD EPYC).", "HSE06 band edges of a bulk crystal in our DFT code, 2 runs (2 to 8 atoms): 8 to 18 s each on 16 vCPUs (Intel Xeon).", "r²SCAN+rVV10 relaxation of a slab in our DFT code, 3 runs (40 to 88 atoms): 39 to 233 s each on 16 vCPUs (AMD EPYC).", "r²SCAN+rVV10 single point of a slab in our DFT code, 3 runs (40 to 88 atoms): 16 to 139 s each on 16 vCPUs (AMD EPYC)."]}